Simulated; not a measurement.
{"property": "nucleation of a metal on a surface: a small cluster, flat against heaped", "metal": "Mn", "atoms": 5, "substrate": "monolayer MoSe₂", "series": ["Mn clusters on monolayer MoSe₂, by the number of atoms", "Clusters of 5 atoms on monolayer MoSe₂, by the metal", "Clusters of 5 Mn atoms, by the substrate"], "slab": "It's one free-standing layer. Its cell has 48 atoms.", "method": "Plane-wave PAW DFT, with a dipole correction, a 2×2 k-mesh and 0.03 eV of Gaussian smearing, from which the energies are extrapolated to none. r²SCAN+rVV10 (cutoff 510 eV) chose the structures. PBEsol (420 eV) and rev-vdW-DF2 (420 eV) relaxed those again wherever they give a value, with no wider search. Each of these has its own lattice constant. In the DFT code each final energy had a search for lower electronic states with collinear spins, which doesn't try every magnetic order. There is no spin–orbit, zero-point or thermal term, and no vibrations were calculated. The free atom is in each method's lowest state, which needn't be the real atom's.", "search": "The learned potentials PET-MAD-S v1.6.0 and PET-OMat-S v1.0.0 (with D3) and a third one relaxed 470 random, grown and altered starts, and any that split or came within 4.3 Å of its periodic image was dropped. r²SCAN+rVV10 at 450 eV on a 1×1 k-mesh shifted off Γ began to relax 21 of their low structures, and went on with 9, of which 5 had the full settings. A potential also chose some of the relaxations' steps, but every structure here ends on DFT's own forces (at most 0.06 eV/Å, or 0.08 in the other relaxed methods).", "definitions": "A cluster is heaped if an atom sits on top of others, or stands over 1.2 Å above one and clearly further from the slab, so an upright one counts. Any other is called flat, and can be tilted, puckered or even three-dimensional. Either may be a saddle. One under which a bond of the slab has parted counts apart, as reacted. Reactions, alloying and defects weren't searched for. But for their difference, the energies are of the lower of flat and heaped, and a positive binding is a gain.", "known_errors": "This method missed our own marks against measurements. In r²SCAN+rVV10, dimers' binding on metals had a median error of 47% (0.09 eV; always guessing the measured median gives 34%), too strong in 6 of 14, with the right sign in 10 of 11 changes over 0.1 eV. Lone atoms' binding, nearly all on metals, had a median error of 26% (0.53 eV; always guessing the measured median gives 15%), too strong in 21 of 26, with the right sign in 48 of 62 changes over 0.1 eV. Whether the flat cluster of six is the lower gave the observed wetting in 50 of 59 pairs, and wrongly said 'wets' in 9 and 'does not wet' in 0, while guessing that metals alone are wetted gets 50. No nitride, silica or passivated face was among these. A search of twice the effort from another seed, on 25 random pairs of this sort, ended over 0.1 eV lower for 8 of 129 structures and as much higher for 1 (by at most 1.2 eV, or 11% of that one's binding against free atoms). It found 6 forms that the first hadn't, and missed 3. With a denser mesh (and a metal one layer thicker) or a wider sheet, the binding per atom of 12 clusters of four against free atoms moved by at most 0.09 eV (2%). Heaped less flat moved by at most 0.11 eV (10% of its mean size), but for one case whose new search missed the lowest heap, by 2.0 eV.", "doubts": ["Some of these results are doubtful; see the notes after them."], "energies_eV": {"heaped less flat, for the whole cluster (positive if flat is lower)": {"r²SCAN+rVV10": -0.4, "PBEsol": -1.07, "rev-vdW-DF2": -0.96}, "binding per atom, against lone adatoms": {"r²SCAN+rVV10": 0.8}, "binding of the last atom, against a lone adatom": {"r²SCAN+rVV10": 1.16}, "binding per atom, against free atoms": {"r²SCAN+rVV10": 1.68, "PBEsol": 2.3, "rev-vdW-DF2": 1.84}, "binding against two clusters, of 3 and 2 atoms": {"r²SCAN+rVV10": 1.65, "PBEsol": 2.81, "rev-vdW-DF2": 2.44}}, "agreement_on_the_sign": {"heaped less flat, for the whole cluster (positive if flat is lower)": "all 3 methods agree", "binding per atom, against lone adatoms": "all 3 methods agree"}, "changes_of_form": ["The methods' values for the heaped cluster are of unlike magnetic states, whose atoms' moments sum to 13.1 μB in r²SCAN+rVV10, 2.0 μB in PBEsol and 2.3 μB in rev-vdW-DF2."], "reacted_over_the_lowest_intact_in_r²SCAN+rVV10_eV": -2.14, "structures_in_r²SCAN+rVV10": {"surface_cell_ang": [[13.22, 0.0], [6.61, 11.44]], "flat": {"shape": "three-dimensional", "raised_atoms": 0, "distances_between_neighbours_ang": [2.58, 2.63, 2.69, 2.76, 2.79, 2.81, 2.85], "each_atom's_nearest_in_the_slab_ang": ["Se 2.61", "Se 2.63", "Se 2.63", "Se 2.59, Se 2.62, Se 2.69", "Se 2.54, Se 2.66, Se 2.69"], "heights_over_the_clean_slab's_highest_atom_but_H_ang": [2.54, 2.38, 2.48, 1.8, 1.75], "largest_move_of_a_slab_atom_but_H_ang": 0.11, "bader_charge_e": 1.73, "atoms'_Hirshfeld_moments_muB": [4.8, -4.8, 4.5, 4.5, -4.4], "moment_of_the_cell_muB": 5.0, "highest_filled_and_lowest_empty_level_on_the_mesh_from_the_vacuum_eV": [-3.88, -3.74], "binding_within_the_cluster_lifted_off_and_frozen_eV": 4.61, "binding_of_that_frozen_cluster_to_the_slab_eV": 3.41, "distance_to_its_periodic_image_ang": 8.4, "atoms_from_its_middle_ang": ["Mn -1.98 -0.41 0.35", "Mn 0.34 -1.76 0.19", "Mn 0.59 0.81 0.29", "Mn 2.83 -0.74 -0.39", "Mn -1.78 2.09 -0.44"], "nearest_slab_atoms_ang": ["Se -0.26 3.09 -2.21", "Se 1.24 0.22 -2.19", "Se -1.96 0.11 -2.20", "Se 2.97 -2.69 -2.14", "Se -0.31 -2.65 -2.20", "Se -3.64 3.08 -2.11", "Se 4.64 0.21 -2.14", "Mo -2.02 2.11 -3.82"]}, "heaped": {"shape": "three-dimensional", "raised_atoms": 1, "distances_between_neighbours_ang": [2.55, 2.56, 2.66, 2.79, 2.84, 2.85, 2.95, 2.96, 3.27], "each_atom's_nearest_in_the_slab_ang": ["Se 2.52, Se 2.58, Se 2.59", "Se 2.52, Se 2.58, Se 2.61", "Se 2.61", "Se 2.67, Se 2.67", "Se 3.79"], "heights_over_the_clean_slab's_highest_atom_but_H_ang": [1.7, 1.72, 2.43, 2.07, 3.65], "largest_move_of_a_slab_atom_but_H_ang": 0.15, "bader_charge_e": 1.76, "atoms'_Hirshfeld_moments_muB": [4.2, 4.2, 4.8, 4.6, -4.7], "moment_of_the_cell_muB": 13.0, "highest_filled_and_lowest_empty_level_on_the_mesh_from_the_vacuum_eV": [-3.87, -3.69], "binding_within_the_cluster_lifted_off_and_frozen_eV": 5.53, "binding_of_that_frozen_cluster_to_the_slab_eV": 2.9, "distance_to_its_periodic_image_ang": 9.5, "atoms_from_its_middle_ang": ["Mn 1.63 0.10 -0.61", "Mn -1.64 0.11 -0.59", "Mn 0.01 2.32 0.11", "Mn -0.01 -2.33 -0.25", "Mn 0.01 -0.19 1.34"], "nearest_slab_atoms_ang": ["Se -0.01 1.14 -2.21", "Se 3.35 1.03 -2.28", "Se -3.36 1.03 -2.28", "Se 1.69 -1.89 -2.27", "Se -1.70 -1.89 -2.27", "Se -0.01 -4.72 -2.28", "Se 1.63 3.89 -2.29", "Se -1.65 3.89 -2.30", "Mo 1.65 0.08 -3.96", "Mo -1.67 0.08 -3.95"]}, "reacted": {"shape": "three-dimensional", "distances_between_neighbours_ang": [2.45, 2.49, 2.53, 2.59, 2.62, 2.82, 2.94, 2.96], "each_atom's_nearest_in_the_slab_ang": ["Se 2.47, Se 2.49, Se 2.50", "Se 2.36, Mo 2.41, Se 2.43, Mo 2.54", "Se 2.45, Se 2.51, Se 2.53", "Se 2.57, Se 2.60, Se 2.66", "Se 2.39"], "heights_over_the_clean_slab's_highest_atom_but_H_ang": [0.79, -0.09, 0.57, 1.66, 2.44], "slab_bonds_parted": {"Mo–Se": 3}, "largest_move_of_a_slab_atom_but_H_ang": 2.99, "bader_charge_e": 2.68, "atoms'_Hirshfeld_moments_muB": [3.8, 2.3, -3.8, 4.8, -4.4], "moment_of_the_cell_muB": 3.0, "highest_filled_and_lowest_empty_level_on_the_mesh_from_the_vacuum_eV": [-4.44, -3.97], "distance_to_its_periodic_image_ang": 8.8, "atoms_from_its_middle_ang": ["Mn -2.10 0.18 -0.28", "Mn 0.34 0.20 -1.16", "Mn -0.83 -1.90 -0.51", "Mn 2.39 1.36 0.59", "Mn 0.20 0.16 1.36"], "nearest_slab_atoms_ang": ["Se 0.52 2.53 -0.79", "Se -1.72 -1.21 1.76", "Mo -1.08 1.49 -2.63", "Se 2.55 -0.80 -0.97", "Se 0.82 -3.62 -1.10", "Se -2.77 2.44 -1.03", "Se -4.31 -0.63 -1.09", "Se -2.62 -3.56 -1.08", "Mo 0.94 -1.68 -2.76", "Se 4.05 2.23 -1.17", "Mo 2.39 1.10 -2.74", "Mo -2.61 -1.62 -2.71", "Se -0.87 -0.56 -4.15"]}}, "lone_adatom": {"binding_against_the_free_atom_eV": {"r²SCAN+rVV10": 0.88}, "in_r²SCAN+rVV10": {"each_atom's_nearest_in_the_slab_ang": ["Se 2.61, Se 2.61, Se 2.62"], "heights_over_the_clean_slab's_highest_atom_but_H_ang": [1.75], "largest_move_of_a_slab_atom_but_H_ang": 0.08, "bader_charge_e": 0.67, "atoms'_Hirshfeld_moments_muB": [5.2], "moment_of_the_cell_muB": 5.0, "highest_filled_and_lowest_empty_level_on_the_mesh_from_the_vacuum_eV": [-3.9, -3.72]}}, "free_atom's_unpaired_electrons": {"r²SCAN+rVV10": 5.0, "PBEsol": 5.0, "rev-vdW-DF2": 5.0, "HSE06+D3(BJ)": 5.0}, "clean_slab_in_r²SCAN+rVV10": {"band_edges_from_the_vacuum_on_a_3x3_mesh_through_Gamma_eV": [-5.58, -4.01]}, "other_runs": "Those of the lone adatom, the clean slab and the other references are in this pair's record of two atoms, and each smaller cluster's in its own.", "notes_on_the_results": {"doubts": ["With 2, 3 and 5 Mn a reacted structure lies lower in r²SCAN+rVV10, so the intact ones that the energies use are only metastable.", "The program questioned the state or energy of the flat cluster in r²SCAN+rVV10 (unconfirmed_state) and the flat cluster in rev-vdW-DF2 (unconfirmed_state)."]}, "run_times": ["relaxations with a learned potential, and not DFT, 5 runs (53 atoms): 1 to 13 s each on one shared H100.", "search for a cluster's structures on the learned potential PET-MAD-S v1.6.0 (53 atoms): 360 s on 8 vCPUs (AMD EPYC).", "search for a cluster's structures on the learned potential PET-OMat-S v1.0.0 (53 atoms): 247 s on 8 vCPUs (AMD EPYC).", "r²SCAN+rVV10 points of a first look at a cluster, in the DFT code, 11 runs (53 atoms): 14 to 31 s each on one H100.", "r²SCAN+rVV10 points of a first look at a cluster (first steps chosen on PET-MAD-S v1.6.0, corrected to them), in the DFT code, 7 runs (53 atoms): 21 to 33 s each on one H100.", "r²SCAN+rVV10 points of a first look at a cluster (first steps chosen on PET-OMat-S v1.0.0, corrected to them), in the DFT code, 3 runs (53 atoms): 20 to 33 s each on one H100.", "r²SCAN+rVV10 points that relax a cluster, in the DFT code, 7 runs (53 atoms): 13 to 34 s each on one H100.", "r²SCAN+rVV10 points that relax a cluster (first steps chosen on PET-OMat-S v1.0.0, corrected to them), in the DFT code (53 atoms): 20 s on one H100.", "r²SCAN+rVV10 points that relax a cluster (first steps chosen on PET-MAD-S v1.6.0, corrected to them), in the DFT code (53 atoms): 36 s on one H100.", "r²SCAN+rVV10 points that relax a cluster, with the search for lower states, in the DFT code, 4 runs (53 atoms): 54 to 115 s each on one H100.", "r²SCAN+rVV10 points that relax a cluster, with the search for lower states (first steps chosen on PET-MAD-S v1.6.0, corrected to them), in the DFT code (53 atoms): 65 s on one H100.", "PBEsol points that relax a cluster, with the search for lower states, in the DFT code, 2 runs (53 atoms): 69 to 76 s each on one H100.", "rev-vdW-DF2 points that relax a cluster, with the search for lower states, in the DFT code, 2 runs (53 atoms): 80 to 93 s each on one H100.", "r²SCAN+rVV10 single points of a cluster lifted off its slab, with the search for lower states, in the DFT code, 2 runs (5 atoms): 19 to 21 s each on one H100."]}